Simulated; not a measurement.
{"property": "nucleation of a metal on a surface: a small cluster, flat against heaped", "metal": "Ir", "atoms": 3, "substrate": "Mo(110)", "series": ["Ir clusters on Mo(110), by the number of atoms", "Clusters of 3 atoms on Mo(110), by the metal", "Clusters of 3 Ir atoms, by the substrate"], "slab": "The slab was cut from the bulk crystal, and its lowest 48 atoms are held. Its cell has 96 atoms.", "method": "Plane-wave PAW DFT, with a dipole correction, a 3×3 k-mesh and 0.15 eV of Gaussian smearing, from which the energies are extrapolated to none. r²SCAN+rVV10 (cutoff 570 eV) chose the structures. RPBE (420 eV) and PBEsol (420 eV) relaxed those again wherever they give a value, with no wider search. Each of these has its own lattice constant. In the DFT code each final energy had a search for lower electronic states with collinear spins, which doesn't try every magnetic order. There is no spin–orbit, zero-point or thermal term, and no vibrations were calculated. The free atom is in each method's lowest state, which needn't be the real atom's.", "search": "The learned potentials PET-MAD-S v1.6.0 and PET-OMat-S v1.0.0 (with D3) relaxed 200 random, grown and altered starts, and any that split or came within 4.3 Å of its periodic image was dropped. r²SCAN+rVV10 at 450 eV on a 2×2 k-mesh shifted off Γ began to relax 8 of their low structures, and went on with 3, of which 2 had the full settings. A potential also chose some of the relaxations' steps, but every structure here ends on DFT's own forces (at most 0.06 eV/Å, or 0.08 in the other relaxed methods).", "definitions": "A cluster is heaped if an atom sits on top of others, or stands over 1.2 Å above one and clearly further from the slab, so an upright one counts. Any other is called flat, and can be tilted, puckered or even three-dimensional. Either may be a saddle. One under which a bond of the slab has parted counts apart, as reacted. Reactions, alloying and defects weren't searched for. But for their difference, the energies are of the lower of flat and heaped, and a positive binding is a gain.", "known_errors": "This method missed our own marks against measurements. In r²SCAN+rVV10, dimers' binding on metals had a median error of 47% (0.09 eV; always guessing the measured median gives 34%), too strong in 6 of 14, with the right sign in 10 of 11 changes over 0.1 eV. Lone atoms' binding, nearly all on metals, had a median error of 26% (0.53 eV; always guessing the measured median gives 15%), too strong in 21 of 26, with the right sign in 48 of 62 changes over 0.1 eV. Whether the flat cluster of six is the lower gave the observed wetting in 50 of 59 pairs, and wrongly said 'wets' in 9 and 'does not wet' in 0, while guessing that metals alone are wetted gets 50. No nitride, silica or passivated face was among these. A search of twice the effort from another seed, on 25 random pairs of this sort, ended over 0.1 eV lower for 8 of 129 structures and as much higher for 1 (by at most 1.2 eV, or 11% of that one's binding against free atoms). It found 6 forms that the first hadn't, and missed 3. With a denser mesh (and a metal one layer thicker) or a wider sheet, the binding per atom of 12 clusters of four against free atoms moved by at most 0.09 eV (2%). Heaped less flat moved by at most 0.11 eV (10% of its mean size), but for one case whose new search missed the lowest heap, by 2.0 eV.", "energies_eV": {"heaped less flat, for the whole cluster (positive if flat is lower)": {"r²SCAN+rVV10": 3.3, "RPBE": 2.89, "PBEsol": 3.29}, "binding per atom, against lone adatoms": {"r²SCAN+rVV10": 0.13, "RPBE": 0.07, "PBEsol": 0.17}, "binding of the last atom, against a lone adatom": {"r²SCAN+rVV10": 0.35, "RPBE": 0.23, "PBEsol": 0.38}, "energy per atom over the bulk metal": {"r²SCAN+rVV10": 0.03, "RPBE": -0.23, "PBEsol": 0.07}, "binding per atom, against free atoms": {"r²SCAN+rVV10": 7.55, "RPBE": 6.75, "PBEsol": 8.3}}, "agreement_on_the_sign": {"heaped less flat, for the whole cluster (positive if flat is lower)": "all 3 methods agree", "binding per atom, against lone adatoms": "all 3 methods agree"}, "structures_in_r²SCAN+rVV10": {"surface_cell_ang": [[10.89, -7.7], [7.26, 10.27]], "flat": {"shape": "a line", "raised_atoms": 0, "distances_between_neighbours_ang": [2.71, 2.72], "each_atom's_nearest_in_the_slab_ang": ["Mo 2.42, Mo 2.47", "Mo 2.48, Mo 2.49, Mo 2.76, Mo 2.79", "Mo 2.42, Mo 2.47, Mo 2.76"], "heights_over_the_clean_slab's_highest_atom_but_H_ang": [1.83, 1.84, 1.83], "largest_move_of_a_slab_atom_but_H_ang": 0.18, "bader_charge_e": -2.29, "atoms'_Hirshfeld_moments_muB": [0.0, 0.0, 0.0], "moment_of_the_cell_muB": 0.0, "work_function_eV": 4.64, "binding_within_the_cluster_lifted_off_and_frozen_eV": 5.48, "binding_of_that_frozen_cluster_to_the_slab_eV": 17.18, "distance_to_its_periodic_image_ang": 9.6, "atoms_from_its_middle_ang": ["Ir 2.71 0.08 0.00", "Ir 0.00 0.00 0.01", "Ir -2.71 -0.09 0.00"], "nearest_slab_atoms_ang": ["Mo 3.72 1.37 -1.79", "Mo -3.76 -1.35 -1.78", "Mo -1.71 1.36 -1.73", "Mo 1.67 -1.34 -1.73", "Mo 1.00 1.42 -1.77", "Mo -1.04 -1.40 -1.77", "Mo 4.46 -1.25 -1.73", "Mo -4.50 1.26 -1.74"]}, "heaped": {"shape": "planar", "raised_atoms": 1, "distances_between_neighbours_ang": [2.38, 2.38], "each_atom's_nearest_in_the_slab_ang": ["Mo 3.45", "Mo 2.43, Mo 2.44, Mo 2.80", "Mo 2.44, Mo 2.44, Mo 2.80"], "heights_over_the_clean_slab's_highest_atom_but_H_ang": [3.51, 1.83, 1.83], "largest_move_of_a_slab_atom_but_H_ang": 0.14, "bader_charge_e": -1.68, "atoms'_Hirshfeld_moments_muB": [0.7, 0.1, 0.1], "moment_of_the_cell_muB": 0.7, "work_function_eV": 4.76, "binding_within_the_cluster_lifted_off_and_frozen_eV": 7.36, "binding_of_that_frozen_cluster_to_the_slab_eV": 12.0, "distance_to_its_periodic_image_ang": 9.2, "atoms_from_its_middle_ang": ["Ir -0.01 0.01 1.12", "Ir 0.97 1.37 -0.56", "Ir -0.96 -1.37 -0.56"], "nearest_slab_atoms_ang": ["Mo 0.01 -0.01 -2.33", "Mo -1.88 -2.69 -2.40", "Mo 1.91 2.67 -2.40", "Mo -2.71 -0.05 -2.30", "Mo -0.85 2.57 -2.30", "Mo 2.73 0.04 -2.30", "Mo 0.87 -2.59 -2.30"]}}, "lone_adatom": {"binding_against_the_free_atom_eV": {"r²SCAN+rVV10": 7.42, "RPBE": 6.69, "PBEsol": 8.13}, "in_r²SCAN+rVV10": {"each_atom's_nearest_in_the_slab_ang": ["Mo 2.42, Mo 2.42"], "heights_over_the_clean_slab's_highest_atom_but_H_ang": [1.81], "largest_move_of_a_slab_atom_but_H_ang": 0.11, "bader_charge_e": -0.86, "atoms'_Hirshfeld_moments_muB": [0.0], "moment_of_the_cell_muB": 0.0, "work_function_eV": 4.63}}, "free_atom's_unpaired_electrons": {"r²SCAN+rVV10": 3.0, "RPBE": 3.0, "PBEsol": 3.0}, "bulk_metal_cohesive_energy_eV": {"r²SCAN+rVV10": 7.58, "RPBE": 6.53, "PBEsol": 8.38}, "clean_slab_in_r²SCAN+rVV10": {"work_function_eV": 4.75}, "other_runs": "Those of the lone adatom, the clean slab and the other references are in this pair's record of two atoms, and each smaller cluster's in its own.", "run_times": ["search for a cluster's structures on the learned potential PET-MAD-S v1.6.0 (99 atoms): 468 s on 8 vCPUs (AMD EPYC).", "search for a cluster's structures on the learned potential PET-OMat-S v1.0.0 (99 atoms): 429 s on 8 vCPUs (AMD EPYC).", "r²SCAN+rVV10 points of a first look at a cluster (first steps chosen on PET-MAD-S v1.6.0, corrected to them), in the DFT code, 5 runs (99 atoms): 304 to 800 s each on 16 vCPUs (AMD EPYC, Intel Xeon).", "r²SCAN+rVV10 points of a first look at a cluster (first steps chosen on PET-OMat-S v1.0.0, corrected to them), in the DFT code, 3 runs (99 atoms): 237 to 772 s each on 16 vCPUs (AMD EPYC, Intel Xeon).", "r²SCAN+rVV10 points that relax a cluster (first steps chosen on PET-OMat-S v1.0.0, corrected to them), in the DFT code (99 atoms): 311 s on 8 vCPUs (Intel Xeon).", "r²SCAN+rVV10 points that relax a cluster (first steps chosen on PET-MAD-S v1.6.0, corrected to them), in the DFT code, 2 runs (99 atoms): 602 to 1,524 s each on 16 vCPUs (AMD EPYC).", "r²SCAN+rVV10 points that relax a cluster, with the search for lower states (first steps chosen on PET-OMat-S v1.0.0, corrected to them), in the DFT code (99 atoms): 590 s on 32 vCPUs (AMD EPYC).", "r²SCAN+rVV10 points that relax a cluster, with the search for lower states (first steps chosen on PET-MAD-S v1.6.0, corrected to them), in the DFT code (99 atoms): 1,351 s on 32 vCPUs (AMD EPYC).", "RPBE points that relax a cluster, with the search for lower states (first steps chosen on PET-OMat-S v1.0.0, corrected to them), in the DFT code (99 atoms): 259 s on 32 vCPUs (AMD EPYC).", "PBEsol points that relax a cluster, with the search for lower states (first steps chosen on PET-OMat-S v1.0.0, corrected to them), in the DFT code (99 atoms): 395 s on 32 vCPUs (Intel Xeon).", "r²SCAN+rVV10 single points of a cluster lifted off its slab, with the search for lower states, in the DFT code, 2 runs (3 atoms): 258 to 406 s each on 8 vCPUs (AMD EPYC).", "RPBE points that relax a cluster, with the search for lower states (first steps chosen on PET-MAD-S v1.6.0, corrected to them), in the DFT code (99 atoms): 336 s on 32 vCPUs (AMD EPYC).", "PBEsol points that relax a cluster, with the search for lower states (first steps chosen on PET-MAD-S v1.6.0, corrected to them), in the DFT code (99 atoms): 538 s on 32 vCPUs (AMD EPYC)."]}